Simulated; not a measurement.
{"material": "P-3m1 GeSb₄Te₇(0001) on P-3m1 MgAl₂C₂(0001)", "family": "junctions of semiconductors and insulators", "design": {"substrate": "MgAl2C2", "film": "GeSb4Te7", "fit": 1}, "method": "Our DFT code. r²SCAN+rVV10 with PAW at 480 eV and a dipole correction, on two stoichiometric slabs that meet at one interface, in vacuum. A metal's slab is about 12 Å thick, and another's about 18 to 22 Å, or less in the densest crystals. The learned potential PET-MAD, with D3, thins the strained film, relaxes each slab's far face, and searches the placings of a few stored endings. It moves a magnetic metal, and some other magnets, only as a whole, and those thin as a usual metal does. For up to three pairs of endings, DFT then relaxes up to 6 Å on each side of the interface, with the rest of the film rigid, and the same atoms of each slab alone. The values are those of the pair with the highest work of separation less the cost of its two cuts, which is the potential's less what the bare slabs gain in DFT. Band edges are the unstrained bulk crystals' in HSE06, plus spin–orbit shifts from r²SCAN in VASP where an element is as heavy as Cu (in a magnet, only with Se, Br, Te or I). They are lined up by the atoms' potentials in each slab's middle, and followed to the interface along any field there. Where a metal's carriers enter r²SCAN's own bands, they are read just behind the relaxed atoms. The crystals were relaxed once beforehand in VASP's r²SCAN+rVV10, and PET-MAD ranked their faces.", "check_against_measurements": {"summary": "The valence offsets were compared with published measurements on 103 pairs, whatever face was measured, and the conduction offsets on 40, many of them derived from measured gaps. They were 0.91 and 0.93 eV off (root mean square). Half of the valence offsets were within 0.38 eV, but 19 missed by over 1 eV, and the worst by 3.9 eV. Sorted afterwards, those with a face that is said to be made neutral by a partly filled plane, or with a warning of a field, did no better than predicting no change, and those with a gap of over 6 eV were about 1.2 eV off. The work and the dipole are unchecked. About a fifth of the library was added after this comparison: most of its magnets, ordered alloys and semimetals, every crystal of over 24 atoms, and those with Pr, Nd or a noble gas.", "properties": {"valence offset": {"bar": "missed, with a mean error in a change of 0.92 eV, against a bar of 0.35 and 1.76 for predicting no change", "least_change_taken_as_resolved": "0.95 eV"}, "conduction offset": {"bar": "missed, with a mean error in a change of 0.70 eV, against a bar of 0.35 and 1.42 for predicting no change", "least_change_taken_as_resolved": "0.95 eV"}}}, "no_result": "The band edges of bulk GeSb₄Te₇ couldn't be calculated, so no DFT was run on the interface. The electrons did not reach self-consistency.", "run_times": ["r²SCAN+rVV10 potentials and edges of a bulk crystal in our DFT code, 2 runs (5 to 12 atoms): 4 to 17 s each on 16 vCPUs (AMD EPYC).", "HSE06 band edges of a bulk crystal in our DFT code, 2 runs (5 to 12 atoms): 6 to 36 s each on 16 vCPUs (AMD EPYC).", "a step, with no result: 393 s on 16 vCPUs (AMD EPYC).", "structure search with the learned potential PET-MAD and D3 (188 atoms): 380 s on 16 vCPUs (AMD EPYC)."]}